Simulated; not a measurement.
{"material": "I-42d CuGaSe₂(110) on F-43m TiPtSn(110)", "family": "junctions of semiconductors and insulators", "design": {"substrate": "TiPtSn", "film": "CuGaSe2", "fit": 1}, "method": "One abrupt interface between two stoichiometric slabs in vacuum, at 0 K, with the film strained to the substrate. Indices are on the axes of each space group's standard setting. Each crystal was relaxed beforehand in r²SCAN+rVV10 in VASP. The learned potential PET-MAD ranked its faces and endings, and with D3 chose the arrangement, and but for magnetic metals and some other magnets set the film's thinning and inner displacements and each slab's far face, which DFT holds as they are. r²SCAN+rVV10 in our DFT code (PAW, 480 eV, dipole correction) relaxed up to 6 Å on each side of the interface, and the same atoms of each slab alone, for up to three pairs of endings. The values are those of the pair with the highest work of separation less the cost of its two cuts, which is the potential's less what the bare slabs gain in DFT. Band edges are those of the unstrained bulk crystals in HSE06, plus any spin–orbit shift from r²SCAN in VASP, lined up by the atoms' potentials in each slab's middle, and followed to the interface along any field there.", "check_against_measurements": {"summary": "The valence offsets were compared with published measurements on 103 pairs, whatever face was measured, and the conduction offsets on 40, many of them derived from measured gaps. They were 0.91 and 0.93 eV off (root mean square). Half of the valence offsets were within 0.38 eV, but 19 missed by over 1 eV, and the worst by 3.9 eV. Sorted afterwards, those with a face that is said to be made neutral by a partly filled plane, or with a warning of a field, did no better than predicting no change, and those with a gap of over 6 eV were about 1.2 eV off. The work and the dipole are unchecked. About a fifth of the library was added after this comparison: most of its magnets, ordered alloys and semimetals, every crystal of over 24 atoms, and those with Pr, Nd or a noble gas.", "properties": {"valence offset": {"bar": "missed, with a mean error in a change of 0.92 eV, against a bar of 0.35 and 1.76 for predicting no change", "least_change_taken_as_resolved": "0.95 eV"}, "conduction offset": {"bar": "missed, with a mean error in a change of 0.70 eV, against a bar of 0.35 and 1.42 for predicting no change", "least_change_taken_as_resolved": "0.95 eV"}}}, "known_limit": "Our DFT code often warns that a k-mesh, which is shifted off Γ, lacks the crystal's symmetry. For 107 bulk crystals with that warning, the HSE06 gaps were within 0.1 eV of VASP's. Its effect on the slabs is untested.", "warnings": ["Nothing tests how far the two crystals would react in time, or whether this interface could be grown. Other faces, endings or oxygen contents can give very different values."], "caution": "Some of these results are doubtful; see the notes after them.", "substrate": {"formula": "TiPtSn", "space_group": "F-43m", "lattice_lengths_A": [6.178, 6.178, 6.178], "face": "(110)", "cells_in_the_ending": 1, "outer_planes_before_relaxing": "TiPtSn, TiPtSn at 2.2 Å", "on_the_relaxed_bare_face": "each element's outermost atom lies at a depth of 0.0 Å for Sn, 0.4 Å for Ti and 0.4 Å for Pt", "hse06_gap_eV": 1.21, "r2scan_rvv10_gap_without_spin_orbit_coupling_eV": 0.99, "spin_orbit_coupling_included": true, "bare_ionisation_energy_eV": 4.86, "bare_electron_affinity_eV": 3.66}, "film": {"formula": "CuGaSe2", "space_group": "I-42d", "lattice_lengths_A": [5.594, 5.594, 11.04], "face": "(110)", "cells_in_the_ending": 1, "outer_planes_before_relaxing": "CuGaSe₂, CuGaSe₂ at 2.0 Å", "on_the_relaxed_bare_face": "each element's outermost atom lies at a depth of 0.0 Å for Se, 1.0 Å for Ga and 1.1 Å for Cu", "note": "The lattice lengths are the unstrained crystal's, and the bare levels the strained film's.", "hse06_gap_eV": 1.36, "r2scan_rvv10_gap_without_spin_orbit_coupling_eV": 0.59, "spin_orbit_coupling_included": true, "bare_ionisation_energy_eV": 5.58, "bare_electron_affinity_eV": 4.21}, "fit": "2 cells of CuGaSe₂(110) on 3 of TiPtSn(110), with [1-10] along [1-1-2], in 81.0 Å² and 195 atoms; the film is strained by −3.1% and −4.3% in the plane and +3.1% along its normal", "values": {"valence_offset_eV": -0.3, "conduction_offset_eV": -0.14, "work_of_separation_J_per_m2": 1.63, "shortest_distance_across_A": 2.52, "interface_dipole_eV": 0.41, "alignment": "between types I and II, as the two conduction edges are nearly level"}, "standard_errors": {}, "definitions": {"valence_offset_eV": "The film's valence edge less the substrate's.", "conduction_offset_eV": "The film's conduction edge less the substrate's.", "work_of_separation_J_per_m2": "The energy to part the interface into two relaxed slabs, with the film still strained.", "shortest_distance_across_A": "The shortest distance between an atom of the substrate and one of the film.", "interface_dipole_eV": "How far joining raises the film's levels against the substrate's, from where a common vacuum level puts them."}, "search": ["the learned potential PET-MAD, with D3's dispersion, relaxed 32 placings, and has a work of separation of 1.65 J/m² for this one", "TiPtSn ends, before relaxing and in one cell of its face, in TiPtSn, TiPtSn at 2.2 Å", "CuGaSe₂ ends, before relaxing and in one cell of its face, in CuGaSe₂, CuGaSe₂ at 2.0 Å"], "other_endings": [], "bonding": "shortest distance across 2.52 Å (Se–Ti, the film's atom first); contacts within 1.17 times their covalent radii and 0.7 Å of both atoms' shortest: Se–Ti 6.2 per nm² at 2.52–2.80 Å, Se–Pt 3.7 per nm² at 2.60–2.76 Å, Cu–Pt 2.5 per nm² at 2.63–2.66 Å, Ga–Sn 2.5 per nm² at 2.72–2.76 Å, Se–Sn 1.2 per nm² at 2.75 Å, Cu–Sn 2.5 per nm² at 2.78–2.81 Å, Ga–Ti 1.2 per nm² at 2.85 Å, Cu–Ti 1.2 per nm² at 2.97 Å", "structure": {"cell_A": [[4.369, 6.178, 0.0], [-8.738, 6.178, 0.0], [0.0, 0.0, 60.48]], "symbols": "Ti Pt Sn Ti Pt Sn Ti Pt Sn Ti Pt Sn Ti Pt Sn Ti Pt Sn Ti Pt Sn Ti Pt Sn Ti Pt Sn Ti Pt Sn Ti Pt Sn Ti Pt Sn Ti Pt Sn Ti Pt Sn Ti Pt Sn Ti Pt Sn Ti Pt Sn Ti Pt Sn Ti Pt Sn Ti Pt Sn Ti Pt Sn Ti Pt Sn Ti Pt Sn Ti Pt Sn Ti Pt Sn Ti Pt Sn Ti Pt Sn Ti Pt Sn Ti Pt Sn Ti Pt Sn Ti Pt Sn Ti Pt Sn Ti Pt Sn Se Cu Ga Se Se Cu Ga Se Se Cu Ga Se Se Cu Ga Se Se Cu Ga Se Se Cu Ga Se Se Cu Ga Se Se Cu Ga Se Se Cu Ga Se Se Cu Ga Se Se Cu Ga Se Se Cu Ga Se Se Cu Ga Se Se Cu Ga Se Se Cu Ga Se Se Cu Ga Se Se Cu Ga Se Se Cu Ga Se Se Cu Ga Se Se Cu Ga Se Se Cu Ga Se Se Cu Ga Se Se Cu Ga Se Se Cu Ga Se", "substrate_atoms": 99, "positions_from_the_learned_potential_A": [[0.0, 6.03, 7.1], [-2.18, 10.73, 7.1], [-4.36, 9.09, 6.74], [-2.18, 9.26, 9.1], [-4.37, 7.71, 9.14], [-2.18, 6.2, 9.17], [-4.37, 6.18, 11.33], [-2.19, 10.81, 11.32], [-0.0, 9.26, 11.31], [-2.18, 9.27, 13.49], [-0.0, 7.72, 13.49], [-2.18, 6.18, 13.49], [-4.37, 12.36, 15.68], [-2.18, 10.81, 15.68], [-4.37, 9.27, 15.68], [-2.18, 9.27, 17.86], [-4.37, 7.72, 17.86], [-2.18, 6.18, 17.86], [-4.37, 6.18, 20.04], [-2.18, 10.81, 20.04], [-4.37, 9.27, 20.04], [-2.18, 9.27, 22.23], [-4.37, 7.72, 22.23], [-2.18, 6.18, 22.23], [-4.36, 6.18, 24.41], [-6.54, 4.63, 24.41], [-4.35, 9.25, 24.42], [-2.12, 9.3, 26.59], [-4.36, 7.66, 26.6], [-2.14, 6.2, 26.64], [-4.41, 6.18, 28.79], [-6.54, 4.75, 28.69], [-4.36, 9.42, 28.53], [-4.37, 6.03, 7.1], [2.19, 4.55, 7.1], [0.0, 2.91, 6.74], [-6.55, 9.26, 9.1], [-0.0, 1.53, 9.14], [-6.55, 6.2, 9.17], [-4.37, 12.36, 11.33], [2.18, 4.63, 11.32], [-4.37, 9.26, 11.31], [2.18, 3.09, 13.49], [-4.37, 7.72, 13.49], [-6.55, 6.18, 13.49], [0.0, 6.18, 15.68], [2.18, 4.63, 15.68], [0.0, 3.09, 15.68], [2.18, 3.09, 17.86], [0.0, 1.54, 17.86], [-6.55, 6.18, 17.86], [0.0, 0.0, 20.04], [2.18, 4.63, 20.04], [0.0, 3.09, 20.04], [-6.55, 9.27, 22.23], [0.0, 1.54, 22.23], [-6.55, 6.18, 22.23], [-8.74, 6.18, 24.37], [2.18, 4.61, 24.36], [-0.04, 3.11, 24.39], [2.16, 3.1, 26.51], [-0.02, 1.57, 26.55], [-6.59, 6.22, 26.52], [-0.05, 0.1, 28.69], [2.18, 4.67, 28.52], [0.05, 3.11, 28.74], [-4.37, 12.21, 7.1], [-2.18, 4.55, 7.1], [0.0, 9.09, 6.74], [-2.18, 3.08, 9.1], [-0.0, 7.71, 9.14], [2.18, 6.2, 9.17], [0.0, 6.18, 11.33], [-2.19, 4.63, 11.32], [-0.0, 3.09, 11.31], [-2.18, 3.09, 13.49], [-0.0, 1.54, 13.49], [2.18, 6.18, 13.49], [-4.37, 6.18, 15.68], [-2.18, 4.63, 15.68], [0.0, 9.27, 15.68], [-2.18, 3.09, 17.86], [0.0, 7.72, 17.86], [2.18, 6.18, 17.86], [0.0, 6.18, 20.04], [-2.18, 4.63, 20.04], [0.0, 9.27, 20.04], [-2.18, 3.09, 22.23], [0.0, 7.72, 22.23], [2.18, 6.18, 22.23], [-0.02, 6.2, 24.4], [-2.19, 4.67, 24.45], [-4.35, 3.09, 24.41], [-2.22, 3.15, 26.67], [0.0, 7.79, 26.64], [2.16, 6.25, 26.42], [0.08, 6.21, 28.79], [-2.19, 4.64, 28.8], [-0.09, 9.24, 28.98], [-4.04, 5.17, 53.32], [0.46, 4.21, 52.65], [-1.53, 1.25, 52.73], [0.29, 2.19, 53.74], [-7.46, 5.36, 51.19], [0.98, 1.6, 51.52], [-3.11, 4.44, 51.25], [-5.35, 8.25, 51.2], [0.19, 2.17, 49.27], [2.31, 7.63, 49.19], [0.15, 4.56, 49.2], [-4.14, 5.27, 49.21], [-5.26, 8.38, 47.19], [-3.17, 4.56, 47.18], [-7.51, 7.62, 47.18], [-3.1, 11.43, 47.17], [-4.2, 5.25, 45.15], [0.11, 4.55, 45.14], [2.32, 7.63, 45.14], [0.2, 2.2, 45.13], [-7.44, 5.29, 43.11], [-7.54, 7.65, 43.1], [-3.14, 4.54, 43.1], [-5.29, 8.34, 43.09], [0.17, 2.16, 41.07], [2.29, 7.64, 41.06], [0.13, 4.54, 41.06], [-4.17, 5.29, 41.06], [-5.26, 8.38, 39.03], [-3.17, 4.56, 39.02], [-7.51, 7.62, 39.03], [-3.1, 11.43, 39.02], [-4.2, 5.25, 37.0], [0.11, 4.55, 36.99], [2.32, 7.63, 36.99], [0.2, 2.2, 36.98], [-7.48, 5.41, 35.02], [-7.6, 7.77, 34.86], [-3.08, 4.49, 35.01], [-5.3, 8.33, 34.92], [0.09, 2.2, 32.82], [-2.24, 1.61, 32.46], [0.12, 4.58, 32.9], [-4.08, 5.19, 32.92], [-5.01, 7.89, 30.77], [-5.41, 10.43, 30.91], [-7.5, 7.85, 30.73], [-7.49, 5.33, 30.99], [2.51, 5.17, 53.32], [-1.73, 10.39, 52.65], [-3.71, 7.43, 52.73], [-1.9, 8.37, 53.74], [-0.91, 5.36, 51.19], [-1.21, 7.78, 51.52], [-5.3, 10.62, 51.25], [1.2, 8.25, 51.2], [-1.99, 8.35, 49.27], [-4.24, 7.63, 49.19], [-6.41, 4.56, 49.2], [2.41, 5.27, 49.21], [-3.08, 2.2, 47.19], [-5.35, 10.74, 47.18], [-0.96, 7.62, 47.18], [-0.92, 5.25, 47.17], [2.36, 5.25, 45.15], [-2.08, 10.73, 45.14], [-4.24, 7.63, 45.14], [-1.98, 8.38, 45.13], [-0.89, 5.29, 43.11], [-0.99, 7.65, 43.1], [-5.33, 10.71, 43.1], [1.26, 8.34, 43.09], [-2.01, 8.34, 41.07], [-4.26, 7.64, 41.06], [-2.05, 10.71, 41.06], [2.38, 5.29, 41.06], [-3.08, 2.2, 39.03], [-5.35, 10.74, 39.02], [-0.96, 7.62, 39.03], [-0.92, 5.25, 39.02], [2.36, 5.25, 37.0], [-2.08, 10.73, 36.99], [-4.24, 7.63, 36.99], [-1.98, 8.38, 36.98], [-0.87, 5.35, 34.96], [-0.93, 7.74, 34.96], [-5.33, 10.71, 34.97], [1.37, 8.3, 34.88], [-2.0, 8.43, 32.95], [-4.17, 7.55, 32.99], [-6.37, 4.57, 33.1], [2.42, 5.26, 32.91], [2.23, 6.75, 30.02], [-2.98, 3.86, 31.18], [-0.02, 8.08, 31.51], [-1.09, 5.71, 31.07]], "relaxed_positions_A": [[0.0, 6.03, 7.1], [-2.18, 10.73, 7.1], [-4.36, 9.09, 6.74], [-2.18, 9.26, 9.1], [-4.37, 7.71, 9.14], [-2.18, 6.2, 9.17], [-4.37, 6.18, 11.33], [-2.19, 10.81, 11.32], [0.0, 9.26, 11.31], [-2.18, 9.27, 13.49], [0.0, 7.72, 13.49], [-2.18, 6.18, 13.49], [-4.37, 12.36, 15.68], [-2.18, 10.81, 15.68], [-4.37, 9.27, 15.68], [-2.18, 9.27, 17.86], [-4.37, 7.72, 17.86], [-2.18, 6.18, 17.86], [-4.37, 6.18, 20.04], [-2.18, 10.81, 20.04], [-4.37, 9.27, 20.04], [-2.18, 9.27, 22.23], [-4.37, 7.72, 22.23], [-2.18, 6.18, 22.23], [-4.36, 6.17, 24.41], [-6.54, 4.63, 24.4], [-4.35, 9.26, 24.42], [-2.14, 9.29, 26.62], [-4.36, 7.67, 26.59], [-2.15, 6.19, 26.64], [-4.42, 6.14, 28.8], [-6.52, 4.7, 28.68], [-4.36, 9.37, 28.59], [-4.37, 6.03, 7.1], [2.19, 4.55, 7.1], [0.0, 2.91, 6.74], [-6.55, 9.26, 9.1], [-0.0, 1.53, 9.14], [-6.55, 6.2, 9.17], [-4.37, 12.36, 11.33], [2.18, 4.63, 11.32], [-4.37, 9.26, 11.31], [2.18, 3.09, 13.49], [-4.37, 7.72, 13.49], [-6.55, 6.18, 13.49], [0.0, 6.18, 15.68], [2.18, 4.63, 15.68], [0.0, 3.09, 15.68], [2.18, 3.09, 17.86], [0.0, 1.54, 17.86], [-6.55, 6.18, 17.86], [0.0, 0.0, 20.04], [2.18, 4.63, 20.04], [0.0, 3.09, 20.04], [-6.55, 9.27, 22.23], [0.0, 1.54, 22.23], [-6.55, 6.18, 22.23], [-8.73, 6.17, 24.38], [2.19, 4.62, 24.37], [-0.02, 3.1, 24.4], [2.16, 3.07, 26.53], [-0.01, 1.56, 26.57], [-6.57, 6.21, 26.54], [-0.04, 0.04, 28.72], [2.17, 4.62, 28.51], [0.03, 3.1, 28.76], [-4.37, 12.21, 7.1], [-2.18, 4.55, 7.1], [0.0, 9.09, 6.74], [-2.18, 3.08, 9.1], [-0.0, 7.71, 9.14], [2.18, 6.2, 9.17], [0.0, 6.18, 11.33], [-2.19, 4.63, 11.32], [0.0, 3.09, 11.31], [-2.18, 3.09, 13.49], [0.0, 1.54, 13.49], [2.18, 6.18, 13.49], [-4.37, 6.18, 15.68], [-2.18, 4.63, 15.68], [0.0, 9.27, 15.68], [-2.18, 3.09, 17.86], [0.0, 7.72, 17.86], [2.18, 6.18, 17.86], [0.0, 6.18, 20.04], [-2.18, 4.63, 20.04], [0.0, 9.27, 20.04], [-2.18, 3.09, 22.23], [0.0, 7.72, 22.23], [2.18, 6.18, 22.23], [-0.01, 6.19, 24.41], [-2.19, 4.66, 24.44], [-4.35, 3.09, 24.42], [-2.2, 3.13, 26.69], [0.0, 7.77, 26.63], [2.18, 6.24, 26.46], [0.09, 6.17, 28.78], [-2.21, 4.64, 28.8], [-0.08, 9.2, 28.97], [-4.06, 5.17, 53.35], [0.44, 4.21, 52.67], [-1.54, 1.25, 52.75], [0.27, 2.2, 53.76], [-7.48, 5.37, 51.21], [0.96, 1.61, 51.55], [-3.12, 4.45, 51.27], [-5.36, 8.25, 51.23], [0.18, 2.18, 49.29], [2.3, 7.63, 49.21], [0.13, 4.56, 49.22], [-4.16, 5.27, 49.23], [-5.27, 8.39, 47.21], [-3.18, 4.56, 47.2], [-7.52, 7.63, 47.2], [-3.12, 11.43, 47.19], [-4.21, 5.25, 45.17], [0.09, 4.56, 45.16], [2.3, 7.63, 45.16], [0.19, 2.21, 45.16], [-7.46, 5.3, 43.13], [-7.55, 7.65, 43.12], [-3.16, 4.54, 43.13], [-5.3, 8.34, 43.12], [0.16, 2.16, 41.1], [2.28, 7.65, 41.09], [0.12, 4.54, 41.09], [-4.18, 5.29, 41.08], [-5.27, 8.39, 39.06], [-3.18, 4.56, 39.05], [-7.52, 7.63, 39.05], [-3.12, 11.43, 39.04], [-4.21, 5.25, 37.02], [0.09, 4.56, 37.01], [2.3, 7.63, 37.01], [0.19, 2.21, 37.0], [-7.5, 5.4, 35.05], [-7.62, 7.76, 34.89], [-3.1, 4.49, 35.02], [-5.32, 8.33, 34.94], [0.08, 2.19, 32.84], [-2.23, 1.63, 32.42], [0.09, 4.57, 32.9], [-4.09, 5.21, 32.93], [-5.02, 7.8, 30.75], [-5.39, 10.62, 30.89], [-7.52, 7.81, 30.72], [-7.48, 5.31, 31.03], [2.5, 5.17, 53.35], [-1.74, 10.39, 52.67], [-3.73, 7.43, 52.75], [-1.91, 8.37, 53.76], [-0.92, 5.37, 51.21], [-1.22, 7.78, 51.55], [-5.31, 10.62, 51.27], [1.19, 8.25, 51.23], [-2.0, 8.36, 49.29], [-4.26, 7.63, 49.21], [-6.42, 4.56, 49.22], [2.4, 5.27, 49.23], [-3.09, 2.21, 47.21], [-5.37, 10.74, 47.2], [-0.97, 7.63, 47.2], [-0.93, 5.25, 47.19], [2.34, 5.25, 45.17], [-2.09, 10.74, 45.16], [-4.25, 7.63, 45.16], [-2.0, 8.38, 45.16], [-0.9, 5.3, 43.13], [-1.0, 7.65, 43.12], [-5.34, 10.72, 43.13], [1.25, 8.34, 43.12], [-2.03, 8.34, 41.1], [-4.28, 7.65, 41.09], [-2.06, 10.72, 41.09], [2.37, 5.29, 41.08], [-3.09, 2.21, 39.06], [-5.37, 10.74, 39.05], [-0.97, 7.63, 39.05], [-0.93, 5.25, 39.04], [2.34, 5.25, 37.02], [-2.09, 10.74, 37.01], [-4.25, 7.63, 37.01], [-2.0, 8.38, 37.0], [-0.88, 5.34, 34.98], [-0.94, 7.72, 34.98], [-5.36, 10.71, 34.98], [1.36, 8.3, 34.92], [-2.02, 8.42, 32.98], [-4.19, 7.57, 33.01], [-6.38, 4.56, 33.13], [2.38, 5.29, 32.94], [2.24, 6.74, 30.03], [-2.98, 3.85, 31.18], [-0.04, 8.07, 31.49], [-1.09, 5.71, 31.07]], "largest_force_eV_per_A": 0.023}, "notes_on_the_results": {"warnings": ["Alone, the slab of TiPtSn has states deep in its gap, as a face that isn't fully reconstructed does. Its bare levels, the dipole and the work may therefore be far from a real surface's, and so may the line-up where the crystals hardly bond.", "The joined cell has rearranged, moving an atom of Se in CuGaSe₂ by 2.1 Å, and another search could end elsewhere."]}, "run_times": ["structure search with the learned potential PET-MAD and D3 (195 atoms): 348 s on 16 vCPUs (Intel Xeon).", "r²SCAN+rVV10 potentials and edges of a bulk crystal in our DFT code, 2 runs (3 to 8 atoms): 5 to 7 s each on 16 vCPUs (AMD EPYC).", "HSE06 band edges of a bulk crystal in our DFT code, 2 runs (3 to 8 atoms): 8 to 14 s each on 16 vCPUs (AMD EPYC).", "r²SCAN+rVV10 relaxation of a slab in our DFT code, 3 runs (96 to 195 atoms): 153 to 1,484 s each on 16 vCPUs (Intel Xeon).", "r²SCAN+rVV10 single point of a slab in our DFT code, 3 runs (96 to 195 atoms): 107 to 742 s each on 16 vCPUs (AMD EPYC, Intel Xeon)."]}